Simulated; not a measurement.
{"property": "local vibrational modes of a defect", "host": "wurtzite GaN", "formula": "GaN", "defect": "Be on a site of Ga paired with Be on a site of Ga", "symbol": "Be_Ga–Be_Ga", "charge": "-1", "space_group_of_the_host": "P6_3mc", "series": ["Local modes of Be on a site of Ga paired with another defect, in wurtzite GaN", "Local modes of Be_Ga–Be_Ga in wurtzite GaN, by charge", "Local modes of Be_Ga–Be_Ga(-1) across hosts"], "method": "Every value is calculated by DFT, and not measured, in the plane-wave PAW program VASP 6.6.1, and is in the meta-GGA r²SCAN unless it's under another method's name. The cell has 72 sites, on the lattice of r²SCAN in our DFT code, with one mean-value k-point, a cutoff of 500 eV and the PAW files Be, Ga_d_GW and N_GW_new. Its charge has a uniform background, and its forces no correction for that. Each run began with a rough one in PBEsol, from neutral atoms, whose mismatch in charge can set off a BRMIX warning there. The form and spin that it starts from were the lowest at this charge in HSE06, in a search of many sites, shapes and spins in our DFT code, on an earlier build, in which this charge is stable for some Fermi levels. That leaves out states whose carrier spreads into the host's bands. Such a search misses a lower form in about 4% of cases. r²SCAN relaxed that start, and moved each light atom (Be#1 and Be#2) by ±0.02 Å along three axes. The other force constants began as the perfect supercell's in r²SCAN, with guessed springs for new bonds. Those that a local mode needs were then calculated, by further moves along it, until at least 95% of it lay along calculated moves. That analysis is by our own code. To compare methods, the screened hybrid HSE06 and the GGAs PBEsol and RPBE were each set to relax the defect in that cell, and to move it there along the highest of those modes, up to three (only the highest of a degenerate set), allowing for a small change in their shape. All keep that one lattice. Each method's own would change its values. There is no dispersion term, spin–orbit coupling, temperature or zero-point expansion of the lattice.", "lab_check": "For modes of heavier atoms, r²SCAN passed a check against 45 measured lines in semiconductors, with none in an oxide. It found no mode for one. Its harmonic values of the rest were 2.0% off on average and 9% at worst, and its changes between defects in one host were 8% off, with the right sign in 269 of the 270 that were over 3%. HSE06 was about 2% off, and PBEsol and RPBE 3 to 4% too low. Over both H and heavier atoms, 45 isotope shifts were 4.6% off. Most of the measured lines were read in abstracts, reviews and tables, and no mode in a gap of the host's bands was among them.", "known_error": "In 95 defects in oxides, nitrides and other crystals with wide gaps, a cell of about twice this size changed local modes by 0.5% on average and 2.6% at most, but for one that relaxed otherwise. A 2×2×2 k-mesh changed those of about 120 defects by 0.2% on average and 3% at most. Harder PAW files at 950 eV changed 115 defects' modes by 0.5% on average and 7% at most. Moving every atom changed three defects' by at most 0.2%. A mode near a band's edge can count as local in one cell and not in another, and one can be missed if it's weakly localised, above all in a gap, or if it lies mostly on a displaced neighbour. Under 1,000 cm⁻¹ HSE06's values, which come from its forces, are now and then rough. ", "definitions": "A local mode here lies outside the perfect crystal's phonon bands (over 1% above their top, or in a gap and 2.5% clear of them), and has at least 30% of its kinetic energy on the light atoms and their neighbours. The defect's other atoms may have modes of their own, which are given apart, and only where they were calculated and lie over 2% above the bands. The point group is that of the atoms within about 3 Å of the defect, to 0.05 Å. Modes that it makes degenerate are given as one, at their mean, since the cell's shape and its k-points can split them, and can lower the point group too. Wavenumbers are harmonic unless they're called anharmonic, and are for each element's commonest isotope. Whether a mode shows in infrared absorption or Raman scattering isn't calculated. A light atom's force constants and own wavenumbers are with every other atom held, along its three principal axes, and aren't lines of a spectrum. Its quartiles are those of the wavenumbers among which its kinetic energy along that axis is shared once all atoms move. Inside the host's bands these are rough, since they rest mostly on the perfect crystal's force constants, and are no sharp lines. A small v is a vacancy.", "notes": ["PBEsol has no values, as by our test it relaxed to another structure, or put the unpaired electrons elsewhere.", "RPBE has no values, as by our test it relaxed to another structure, or put the unpaired electrons elsewhere."], "structure_in_r²SCAN": {"shape": "One Be lies 0.41 Å from a 4-fold site of Ga, with 3 N at 1.70 to 1.72 Å. One Be lies on a 4-fold site of Ga, with 4 N at 1.77 to 1.84 Å. Those two atoms are 3.55 Å apart.", "point_group": "Cs", "atoms_Å": {"Be#1": "0.000 0.000 0.000", "Be#2": "-1.634 0.934 3.010", "N#3": "-1.460 0.840 -0.232", "N#4": "1.475 0.844 -0.211", "N#5": "0.009 -1.707 -0.213", "N#6": "-0.134 0.072 2.635", "N#7": "-3.079 0.053 2.400", "N#8": "-1.597 2.635 2.402", "N#9": "-1.589 0.911 4.848"}, "largest_force_left_eV/Å": 0.004}, "electrons_in_r²SCAN": {"net_spin_μB": 1, "moments_in_the_atoms'_spheres_μB": {"N#6": 0.55, "N#9": 0.06}, "least_gap_within_one_spin_at_the_k_point_eV": 1.22, "energies_of_other_net_spins_above_it_unrelaxed_eV": {"3 μB": 3.54}}, "top_of_the_host's_phonon_bands_in_r²SCAN": "742 cm⁻¹, from the force constants of a perfect cell of 156 sites. Those lack the long-range field of the longest longitudinal optical waves, which may lie higher, or in a gap. Without that field a gap among the optical bands can also close, and a mode in it then isn't listed.", "local_modes": [{"r²SCAN_wavenumber_cm⁻¹": 783, "degeneracy": 1, "lies": "5% above the host's phonon bands, but so near them that the longest longitudinal optical waves, which the cell lacks, may reach it", "shares_of_its_kinetic_energy": {"Be#1": 0.52, "N#3": 0.19, "N#4": 0.07, "N#5": 0.04}, "moves_for_a_longest_of_1": {"Be#1": "0.94 -0.33 0.03", "Be#2": "0.03 -0.01 0.07", "N#3": "-0.44 0.20 0.05", "N#4": "-0.30 0.01 -0.02", "N#5": "-0.20 0.11 -0.01", "N#7": "0.04 0.04 -0.11", "N#8": "-0.03 -0.06 -0.10"}, "changes_of_bonds_with_those_moves": {"Be#1–N#3": 1.45, "Be#1–N#4": -0.9, "Be#1–N#5": -0.44}, "direction_of_Be#1's_move": "89° from the c axis", "isotopes_in_r²SCAN": [{"change": "¹⁵N in place of ¹⁴N at N#3", "wavenumber_cm⁻¹": 778, "shift_cm⁻¹": -4.4}], "by_method_cm⁻¹": {"r²SCAN": 783, "HSE06": 793}, "methods'_range_as_%_of_their_mean": 1.3}, {"r²SCAN_wavenumber_cm⁻¹": 765, "degeneracy": 1, "lies": "3% above the host's phonon bands, but so near them that the longest longitudinal optical waves, which the cell lacks, may reach it", "shares_of_its_kinetic_energy": {"Be#1": 0.44, "N#4": 0.11, "N#5": 0.11, "N#3": 0.06}, "moves_for_a_longest_of_1": {"Be#1": "0.33 0.94 -0.01", "Be#2": "0.03 0.12 -0.01", "N#3": "-0.04 -0.29 -0.01", "N#4": "-0.23 -0.33 -0.04", "N#5": "-0.09 -0.39 0.04", "N#6": "-0.04 -0.10 0.00", "N#7": "0.01 -0.09 0.01", "N#9": "-0.01 -0.09 0.00"}, "changes_of_bonds_with_those_moves": {"Be#1–N#3": -0.3, "Be#1–N#4": -1.11, "Be#1–N#5": 1.32, "Be#2–N#7": 0.11, "Be#2–N#8": -0.12}, "direction_of_Be#1's_move": "90° from the c axis", "by_method_cm⁻¹": {"r²SCAN": 765, "HSE06": 776}, "methods'_range_as_%_of_their_mean": 1.5}, {"r²SCAN_wavenumber_cm⁻¹": 517, "degeneracy": 1, "lies": "in the gap between the host's phonon bands, from 342 to 538 cm⁻¹", "motion": "It mainly stretches N#9–Be#2.", "shares_of_its_kinetic_energy": {"N#9": 0.45, "Be#2": 0.29, "N#6": 0.05}, "moves_for_a_longest_of_1": {"Be#1": "-0.05 0.04 -0.14", "Be#2": "-0.11 0.09 -0.99", "N#3": "-0.06 0.04 0.08", "N#4": "-0.01 0.03 0.05", "N#6": "-0.27 0.16 -0.06", "N#7": "0.09 0.11 0.02", "N#8": "-0.05 -0.17 0.04", "N#9": "0.02 -0.02 0.99"}, "changes_of_bonds_with_those_moves": {"Be#2–N#6": -0.38, "Be#2–N#7": -0.51, "Be#2–N#8": -0.59, "Be#2–N#9": 1.98}, "direction_of_Be#2's_move": "8° from the c axis", "isotopes_in_r²SCAN": [{"change": "¹⁵N in place of ¹⁴N at N#9", "wavenumber_cm⁻¹": 509, "shift_cm⁻¹": -7.7}], "by_method_cm⁻¹": {"r²SCAN": 517, "HSE06": 524}, "methods'_range_as_%_of_their_mean": 1.5}, {"r²SCAN_wavenumber_cm⁻¹": 491, "degeneracy": 1, "lies": "in the gap between the host's phonon bands, from 342 to 538 cm⁻¹", "shares_of_its_kinetic_energy": {"Be#2": 0.41, "N#6": 0.26, "N#9": 0.05, "N#7": 0.04, "N#8": 0.04}, "moves_for_a_longest_of_1": {"Be#1": "0.03 -0.02 0.17", "Be#2": "0.50 -0.30 -0.81", "N#3": "0.06 -0.04 0.03", "N#4": "-0.01 -0.04 0.15", "N#5": "0.02 0.03 0.14", "N#6": "0.34 -0.20 0.50", "N#7": "0.17 -0.06 -0.17", "N#8": "0.12 -0.12 -0.17", "N#9": "0.09 -0.06 -0.25"}, "changes_of_bonds_with_those_moves": {"Be#2–N#6": -0.46, "Be#2–N#9": 0.55}, "direction_of_Be#2's_move": "36° from the c axis", "isotopes_in_r²SCAN": [{"change": "¹⁵N in place of ¹⁴N at N#6", "wavenumber_cm⁻¹": 486, "shift_cm⁻¹": -4.5}]}, {"r²SCAN_wavenumber_cm⁻¹": 475, "degeneracy": 1, "lies": "in the gap between the host's phonon bands, from 342 to 538 cm⁻¹", "shares_of_its_kinetic_energy": {"Be#2": 0.28, "N#7": 0.23, "N#8": 0.23, "N#6": 0.03, "N#9": 0.02}, "moves_for_a_longest_of_1": {"Be#2": "-0.49 -0.87 0.03", "N#3": "-0.02 -0.05 0.01", "N#6": "-0.13 -0.22 -0.01", "N#7": "-0.52 -0.48 -0.18", "N#8": "-0.14 -0.68 0.19", "N#9": "-0.11 -0.20 0.00"}, "changes_of_bonds_with_those_moves": {"Be#2–N#8": 0.13}, "direction_of_Be#2's_move": "89° from the c axis"}, {"r²SCAN_wavenumber_cm⁻¹": 459, "degeneracy": 1, "lies": "in the gap between the host's phonon bands, from 342 to 538 cm⁻¹", "shares_of_its_kinetic_energy": {"Be#2": 0.29, "N#6": 0.15, "N#9": 0.12, "N#7": 0.11, "N#8": 0.1}, "moves_for_a_longest_of_1": {"Be#2": "-0.63 0.36 -0.69", "N#6": "-0.48 0.28 0.15", "N#7": "-0.40 -0.05 -0.29", "N#8": "-0.15 0.35 -0.28", "N#9": "-0.12 0.07 -0.50"}, "changes_of_bonds_with_those_moves": {"Be#2–N#7": -0.13, "Be#2–N#8": -0.14, "Be#2–N#9": 0.2}, "direction_of_Be#2's_move": "47° from the c axis"}, {"r²SCAN_wavenumber_cm⁻¹": 453, "degeneracy": 1, "lies": "in the gap between the host's phonon bands, from 342 to 538 cm⁻¹", "shares_of_its_kinetic_energy": {"N#3": 0.29, "Be#1": 0.24, "N#4": 0.21, "N#5": 0.04}, "moves_for_a_longest_of_1": {"Be#1": "0.97 -0.10 0.22", "N#3": "0.76 -0.30 0.34", "N#4": "0.68 0.19 -0.23", "N#5": "0.31 -0.08 0.02", "N#7": "-0.04 -0.01 0.04", "N#8": "-0.01 0.06 0.04", "N#9": "0.00 0.00 0.12"}, "changes_of_bonds_with_those_moves": {"Be#2–N#9": 0.12}, "direction_of_Be#1's_move": "77° from the c axis"}, {"r²SCAN_wavenumber_cm⁻¹": 451, "degeneracy": 1, "lies": "in the gap between the host's phonon bands, from 342 to 538 cm⁻¹", "shares_of_its_kinetic_energy": {"N#5": 0.31, "Be#1": 0.23, "N#4": 0.15, "N#3": 0.09}, "moves_for_a_longest_of_1": {"Be#1": "0.12 0.98 -0.13", "N#3": "-0.16 0.44 -0.14", "N#4": "0.31 0.50 -0.26", "N#5": "0.04 0.86 0.33"}, "direction_of_Be#1's_move": "82° from the c axis", "isotopes_in_r²SCAN": [{"change": "¹⁵N in place of ¹⁴N at N#5", "wavenumber_cm⁻¹": 446, "shift_cm⁻¹": -4.9}]}, {"r²SCAN_wavenumber_cm⁻¹": 429, "degeneracy": 1, "lies": "in the gap between the host's phonon bands, from 342 to 538 cm⁻¹", "shares_of_its_kinetic_energy": {"Be#1": 0.61, "N#5": 0.06, "N#4": 0.06, "N#6": 0.04, "Be#2": 0.04, "N#3": 0.02}, "moves_for_a_longest_of_1": {"Be#1": "0.09 -0.07 -0.99", "Be#2": "0.12 -0.08 -0.19", "N#3": "0.02 -0.02 -0.14", "N#4": "0.08 0.02 -0.23", "N#5": "0.02 -0.10 -0.23", "N#6": "0.11 -0.07 -0.15", "N#7": "0.04 -0.01 -0.04", "N#8": "0.02 -0.03 -0.05", "N#9": "0.03 -0.02 -0.10"}, "direction_of_Be#1's_move": "6° from the c axis"}], "light_atoms_in_r²SCAN": [{"atom": "Be#1", "neighbours_Å": {"N#3": 1.7, "N#4": 1.713, "N#5": 1.72}, "principal_axes": [{"axis": "-0.94 0.33 -0.04", "force_constant_eV/Å²": 14.7, "own_wavenumber_cm⁻¹": 667, "quartiles_cm⁻¹": [450, 780, 780]}, {"axis": "0.33 0.94 -0.01", "force_constant_eV/Å²": 13.8, "own_wavenumber_cm⁻¹": 645, "quartiles_cm⁻¹": [450, 670, 760]}, {"axis": "-0.03 0.02 1.00", "force_constant_eV/Å²": 6.72, "own_wavenumber_cm⁻¹": 450, "quartiles_cm⁻¹": [430, 430, 430]}]}, {"atom": "Be#2", "neighbours_Å": {"N#6": 1.77, "N#7": 1.799, "N#8": 1.807, "N#9": 1.838}, "principal_axes": [{"axis": "-0.91 0.41 -0.05", "force_constant_eV/Å²": 11.3, "own_wavenumber_cm⁻¹": 584, "quartiles_cm⁻¹": [490, 590, 640]}, {"axis": "0.41 0.91 0.01", "force_constant_eV/Å²": 10.3, "own_wavenumber_cm⁻¹": 556, "quartiles_cm⁻¹": [470, 550, 590]}, {"axis": "-0.05 0.01 1.00", "force_constant_eV/Å²": 8.13, "own_wavenumber_cm⁻¹": 495, "quartiles_cm⁻¹": [460, 490, 520]}]}], "bonds_by_method_Å": {"mean from Be#1 to N#3, N#4 and N#5": {"r²SCAN": 1.711, "HSE06": 1.713}, "mean from Be#2 to N#6, N#7, N#8 and N#9": {"r²SCAN": 1.803, "HSE06": 1.806}}, "host_crystal": {"primitive_cell_Å": ["3.1839 0.0000 0.0000", "-1.5920 2.7574 0.0000", "0.0000 0.0000 5.1846"], "supercell_matrices": {"72 sites": [[-2, 1, 1], [2, -1, 1], [3, 3, 1]]}}, "run_times": ["r²SCAN relaxation, force constants and local modes, in VASP, in the small cell (72 atoms): 13,202 s on 16 vCPUs (Intel Xeon).", "HSE06 relaxation and displacements, in VASP, in the small cell (72 atoms): 6,152 s on 32 vCPUs (AMD EPYC).", "PBEsol relaxation and displacements, in VASP, in the small cell (72 atoms): 2,053 s on 16 vCPUs (AMD EPYC).", "RPBE relaxation and displacements, in VASP, in the small cell (72 atoms): 1,405 s on 16 vCPUs (AMD EPYC).", "r²SCAN single point at another spin, in VASP, in the small cell (72 atoms): 210 s on 16 vCPUs (AMD EPYC)."]}